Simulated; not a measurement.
{"material": "R-3c Cr₂O₃(01-12) on P6₃mc ZnO(10-10)", "family": "junctions of semiconductors and insulators", "design": {"substrate": "ZnO", "film": "Cr2O3", "fit": 1}, "method": "One abrupt interface between two stoichiometric slabs in vacuum, at 0 K, with the film strained to the substrate. Indices are on the axes of each space group's standard setting. Each crystal was relaxed beforehand in r²SCAN+rVV10 in VASP. The learned potential PET-MAD ranked its faces and endings, and with D3 chose the arrangement, and but for magnetic metals and some other magnets set the film's thinning and inner displacements and each slab's far face, which DFT holds as they are. r²SCAN+rVV10 in our DFT code (PAW, 480 eV, dipole correction) relaxed up to 6 Å on each side of the interface, and the same atoms of each slab alone, for up to three pairs of endings. The values are those of the pair with the highest work of separation less the cost of its two cuts, which is the potential's less what the bare slabs gain in DFT. Band edges are those of the unstrained bulk crystals in HSE06, plus any spin–orbit shift from r²SCAN in VASP, lined up by the atoms' potentials in each slab's middle, and followed to the interface along any field there.", "check_against_measurements": {"summary": "The valence offsets were compared with published measurements on 103 pairs, whatever face was measured, and the conduction offsets on 40, many of them derived from measured gaps. They were 0.91 and 0.93 eV off (root mean square). Half of the valence offsets were within 0.38 eV, but 19 missed by over 1 eV, and the worst by 3.9 eV. Sorted afterwards, those with a face that is said to be made neutral by a partly filled plane, or with a warning of a field, did no better than predicting no change, and those with a gap of over 6 eV were about 1.2 eV off. The work and the dipole are unchecked. About a fifth of the library was added after this comparison: most of its magnets, ordered alloys and semimetals, every crystal of over 24 atoms, and those with Pr, Nd or a noble gas.", "properties": {"valence offset": {"bar": "missed, with a mean error in a change of 0.92 eV, against a bar of 0.35 and 1.76 for predicting no change", "least_change_taken_as_resolved": "0.95 eV"}, "conduction offset": {"bar": "missed, with a mean error in a change of 0.70 eV, against a bar of 0.35 and 1.42 for predicting no change", "least_change_taken_as_resolved": "0.95 eV"}}}, "known_limit": "Our DFT code often warns that a k-mesh, which is shifted off Γ, lacks the crystal's symmetry. For 107 bulk crystals with that warning, the HSE06 gaps were within 0.1 eV of VASP's. Its effect on the slabs is untested.", "warnings": ["HSE06 can miss a magnet's gap by over 1 eV. It makes those of iron(III)'s and chromium(III)'s oxides too wide, and those of manganese(II)'s compounds too narrow.", "Nothing tests how far the two crystals would react in time, or whether this interface could be grown. Other faces, endings or oxygen contents can give very different values."], "caution": "Some of these results are doubtful; see the notes after them.", "substrate": {"formula": "ZnO", "space_group": "P6_3mc", "lattice_lengths_A": [3.232, 3.232, 5.202], "face": "(10-10)", "cells_in_the_ending": 1, "outer_planes_before_relaxing": "ZnO, ZnO at 0.9 Å, ZnO at 2.8 Å", "on_the_relaxed_bare_face": "each element's outermost atom lies at a depth of 0.0 Å for O and 0.3 Å for Zn", "hse06_gap_eV": 2.52, "r2scan_rvv10_gap_without_spin_orbit_coupling_eV": 1.19, "spin_orbit_coupling_included": true, "bare_ionisation_energy_eV": 7.08, "bare_electron_affinity_eV": 4.55}, "film": {"formula": "Cr2O3", "space_group": "R-3c", "lattice_lengths_A": [4.943, 4.943, 13.626], "face": "(01-12)", "cells_in_the_ending": 1, "outer_planes_before_relaxing": "O₂, Cr₂ at 0.4 Å, O₂ at 1.1 Å, Cr₂ at 1.8 Å", "on_the_relaxed_bare_face": "each element's outermost atom lies at a depth of 0.0 Å for O and 0.5 Å for Cr", "space_group_note": "The group is that without the spins. The cell was relaxed in a magnetic order of lower symmetry.", "note": "The lattice lengths are the unstrained crystal's, and the bare levels the strained film's.", "hse06_gap_eV": 4.54, "r2scan_rvv10_gap_without_spin_orbit_coupling_eV": 2.59, "spin_orbit_coupling_included": false, "bare_ionisation_energy_eV": 6.8, "bare_electron_affinity_eV": 2.26}, "fit": "2 cells of Cr₂O₃(01-12) on 3 of ZnO(10-10), with [01-1-1] along [0001], in 50.4 Å² and 196 atoms; the film is strained by −1.9% and −3.0% in the plane and +2.7% along its normal", "values": {"valence_offset_eV": -0.14, "conduction_offset_eV": 1.88, "work_of_separation_J_per_m2": 1.3, "shortest_distance_across_A": 1.96, "interface_dipole_eV": -0.42, "alignment": "between types I and II, as the two valence edges are nearly level"}, "standard_errors": {}, "definitions": {"valence_offset_eV": "The film's valence edge less the substrate's.", "conduction_offset_eV": "The film's conduction edge less the substrate's.", "work_of_separation_J_per_m2": "The energy to part the interface into two relaxed slabs, with the film still strained.", "shortest_distance_across_A": "The shortest distance between an atom of the substrate and one of the film.", "interface_dipole_eV": "How far joining raises the film's levels against the substrate's, from where a common vacuum level puts them."}, "search": ["the learned potential PET-MAD, with D3's dispersion, relaxed 32 placings, and has a work of separation of 1.34 J/m² for this one", "ZnO ends, before relaxing and in one cell of its face, in ZnO, ZnO at 0.9 Å, ZnO at 2.8 Å", "Cr₂O₃ ends, before relaxing and in one cell of its face, in O₂, Cr₂ at 0.4 Å, O₂ at 1.1 Å, Cr₂ at 1.8 Å", "the potential has no spin, and was given Ga in place of Cr"], "other_endings": [], "bonding": "shortest distance across 1.96 Å (O–Zn, the film's atom first); contacts within 1.17 times their covalent radii and 0.7 Å of both atoms' shortest: O–Zn 4.0 per nm² at 1.96–2.14 Å, Cr–O 4.0 per nm² at 2.01–2.10 Å, Cr–Zn 4.0 per nm² at 2.72–3.05 Å", "magnetism": ["bulk Cr₂O₃ is antiferromagnetic, with 2.8 µB on Cr, which came lowest from 10 collinear starts in VASP's r²SCAN before it was relaxed, by 23 meV for each magnetic atom; longer and non-collinear orders weren't tried, and the real crystal's may differ", "in our DFT code's spheres, which differ from VASP's, its magnetic atoms nearest the interface have 2.2 to 2.3 µB on Cr, against 2.3 µB on Cr at the bare face; inside the slab they have 2.3 µB on Cr", "Cr₂O₃'s cells are counted as magnetic ones, and its slab's moments needn't cancel", "with spins started as in the bulk, the joined cell has 0.0 µB, and its parts 0.0"], "moments_of_the_structures_atoms_bohr_magnetons": [-0.0, 0.0, -0.0, -0.0, -0.0, 0.0, -0.0, 0.0, -0.0, 0.0, -0.0, 0.0, 0.0, 0.0, 0.0, 0.0, 0.0, 0.0, 0.0, 0.0, 0.0, 0.0, -0.0, 0.0, 0.0, 0.0, 0.0, 0.0, 0.0, -0.0, 0.0, 0.0, -0.0, -0.0, -0.0, -0.0, -0.0, 0.0, -0.0, 0.0, -0.0, 0.0, 0.0, 0.0, -0.0, 0.0, 0.0, 0.0, 0.0, 0.0, 0.0, 0.0, 0.0, 0.0, -0.0, 0.0, -0.0, -0.0, -0.0, -0.0, 0.0, 0.0, 0.0, 0.0, -0.0, 0.0, -0.0, 0.0, -0.0, 0.0, -0.0, 0.0, -0.0, 0.0, -0.0, 0.0, 0.0, 0.0, 0.0, 0.0, 0.0, 0.0, 0.0, 0.0, -0.0, 0.0, 0.0, 0.0, -0.0, 0.0, -0.0, -0.0, 0.0, 0.0, 0.0, 0.0, -0.04, -0.04, -2.27, -2.27, -0.01, -0.01, 2.27, 2.27, 0.02, 0.02, -0.01, -0.01, -2.26, -2.26, 0.0, 0.0, 2.31, 2.31, 0.02, 0.02, -0.02, -0.02, -2.3, -2.3, 0.0, 0.0, 2.3, 2.3, 0.02, 0.02, -0.01, -0.02, -2.29, -2.29, -0.0, 0.0, 2.29, 2.29, 0.01, 0.01, -0.02, -0.0, -2.27, -2.28, 0.02, 0.01, 2.31, 2.26, 0.02, 0.03, -0.04, -0.04, -2.27, -2.27, -0.01, -0.01, 2.27, 2.27, 0.02, 0.02, -0.01, -0.01, -2.26, -2.26, 0.0, 0.0, 2.31, 2.31, 0.02, 0.02, -0.02, -0.02, -2.3, -2.3, 0.0, 0.0, 2.3, 2.3, 0.02, 0.02, -0.01, -0.01, -2.29, -2.29, -0.0, 0.0, 2.28, 2.29, 0.01, 0.01, -0.01, -0.01, -2.27, -2.3, 0.02, 0.01, 2.29, 2.25, 0.01, 0.02], "structure": {"cell_A": [[0.0, 5.202, 0.0], [-9.696, 0.0, 0.0], [0.0, 0.0, 53.76]], "symbols": "Zn O Zn O Zn O Zn O Zn O Zn O Zn O Zn O Zn O Zn O Zn O Zn O Zn O Zn O Zn O Zn O Zn O Zn O Zn O Zn O Zn O Zn O Zn O Zn O Zn O Zn O Zn O Zn O Zn O Zn O Zn O Zn O Zn O Zn O Zn O Zn O Zn O Zn O Zn O Zn O Zn O Zn O Zn O Zn O Zn O Zn O Zn O Zn O O O Cr Cr O O Cr Cr O O O O Cr Cr O O Cr Cr O O O O Cr Cr O O Cr Cr O O O O Cr Cr O O Cr Cr O O O O Cr Cr O O Cr Cr O O O O Cr Cr O O Cr Cr O O O O Cr Cr O O Cr Cr O O O O Cr Cr O O Cr Cr O O O O Cr Cr O O Cr Cr O O O O Cr Cr O O Cr Cr O O", "substrate_atoms": 96, "positions_from_the_learned_potential_A": [[-4.86, 5.03, 7.46], [-4.85, 3.22, 7.13], [-3.23, 2.61, 7.93], [-3.24, 0.64, 8.06], [-3.23, 5.19, 9.96], [-3.23, 3.23, 9.89], [-4.85, 2.62, 10.81], [-4.85, 0.64, 10.84], [-4.85, 0.0, 12.69], [-4.85, 3.23, 12.69], [-3.23, 2.6, 13.63], [-3.23, 0.63, 13.63], [-3.23, 0.0, 15.49], [-3.23, 3.23, 15.49], [-4.85, 2.6, 16.43], [-4.85, 0.63, 16.43], [-4.85, 0.0, 18.29], [-4.85, 3.23, 18.29], [-3.23, 2.6, 19.22], [-3.23, 0.63, 19.22], [-3.23, 0.0, 21.09], [-3.23, 3.23, 21.09], [-4.85, 2.6, 22.02], [-4.85, 0.63, 22.02], [-4.81, 0.03, 23.89], [-4.8, 3.25, 23.87], [-6.47, 2.59, 24.61], [-6.54, 0.65, 24.59], [-3.25, 0.0, 26.58], [-3.25, 3.25, 26.72], [-4.99, 2.56, 27.38], [-4.89, 0.77, 26.91], [-1.62, 5.03, 7.46], [-1.62, 3.22, 7.13], [-0.0, 2.61, 7.93], [-0.01, 0.64, 8.06], [-0.0, 5.19, 9.96], [-0.0, 3.23, 9.89], [-1.62, 2.62, 10.81], [-1.62, 0.64, 10.84], [-1.62, 0.0, 12.69], [-1.62, 3.23, 12.69], [-0.0, 2.6, 13.63], [-0.0, 0.63, 13.63], [-0.0, 0.0, 15.49], [-0.0, 3.23, 15.49], [-1.62, 2.6, 16.43], [-1.62, 0.63, 16.43], [-1.62, 0.0, 18.29], [-1.62, 3.23, 18.29], [-0.0, 2.6, 19.22], [-0.0, 0.63, 19.22], [-0.0, 0.0, 21.09], [-0.0, 3.23, 21.09], [-1.62, 2.6, 22.02], [-1.62, 0.63, 22.02], [-1.49, 0.01, 23.92], [-1.58, 3.23, 23.92], [-3.22, 2.59, 24.82], [-3.14, 0.64, 24.7], [-9.67, 0.03, 27.19], [-9.65, 3.27, 26.82], [-1.66, 2.65, 27.57], [-1.82, 0.64, 27.69], [-8.09, 5.03, 7.46], [-8.08, 3.22, 7.13], [-6.47, 2.61, 7.93], [-6.47, 0.64, 8.06], [-6.47, 5.19, 9.96], [-6.47, 3.23, 9.89], [-8.08, 2.62, 10.81], [-8.08, 0.64, 10.84], [-8.08, 0.0, 12.69], [-8.08, 3.23, 12.69], [-6.46, 2.6, 13.63], [-6.46, 0.63, 13.63], [-6.46, 0.0, 15.49], [-6.46, 3.23, 15.49], [-8.08, 2.6, 16.43], [-8.08, 0.63, 16.43], [-8.08, 0.0, 18.29], [-8.08, 3.23, 18.29], [-6.46, 2.6, 19.22], [-6.46, 0.63, 19.22], [-6.46, 0.0, 21.09], [-6.46, 3.23, 21.09], [-8.08, 2.6, 22.02], [-8.08, 0.63, 22.02], [-8.22, 0.0, 23.89], [-8.17, 3.23, 23.87], [-0.02, 2.59, 24.89], [-9.67, 0.62, 25.1], [-6.5, 5.2, 26.44], [-6.54, 3.29, 26.43], [-7.98, 2.47, 27.29], [-7.79, 0.65, 27.8], [-6.07, 2.77, 46.63], [-5.05, 0.17, 46.63], [-9.35, 1.91, 46.2], [-6.62, 4.51, 46.2], [-8.27, 3.36, 45.58], [-7.71, 0.76, 45.58], [-6.81, 2.22, 44.74], [-9.16, 4.82, 44.74], [-5.09, 1.47, 44.33], [-6.03, 4.07, 44.33], [-8.46, 4.96, 42.94], [-7.51, 2.36, 42.94], [-6.77, 4.2, 42.57], [-9.21, 1.59, 42.57], [-5.85, 0.42, 41.76], [-5.28, 3.02, 41.76], [-9.2, 4.54, 41.01], [-6.77, 1.94, 41.01], [-7.51, 3.71, 40.61], [-8.46, 1.11, 40.61], [-6.03, 1.94, 39.18], [-5.09, 4.54, 39.18], [-9.2, 1.11, 38.79], [-6.78, 3.71, 38.78], [-8.28, 2.63, 38.04], [-7.7, 0.03, 38.04], [-6.78, 1.55, 37.29], [-9.2, 4.15, 37.29], [-5.09, 0.72, 36.89], [-6.04, 3.32, 36.89], [-8.46, 4.15, 35.46], [-7.51, 1.55, 35.46], [-6.77, 3.32, 35.06], [-9.2, 0.72, 35.06], [-5.82, 4.78, 34.28], [-5.29, 2.19, 34.29], [-9.22, 3.64, 33.52], [-6.75, 1.03, 33.49], [-7.54, 2.87, 33.16], [-8.45, 0.27, 33.11], [-6.04, 1.21, 31.73], [-5.09, 3.74, 31.74], [-9.16, 0.44, 31.33], [-6.8, 2.98, 31.41], [-8.18, 1.86, 30.45], [-7.66, 4.42, 30.5], [-6.76, 0.68, 29.49], [-9.25, 3.35, 29.98], [-5.09, 5.07, 29.52], [-5.95, 2.45, 29.18], [-1.23, 2.77, 46.63], [-0.2, 0.17, 46.63], [-4.5, 1.91, 46.2], [-1.78, 4.51, 46.2], [-3.42, 3.36, 45.58], [-2.86, 0.76, 45.58], [-1.96, 2.22, 44.74], [-4.31, 4.82, 44.74], [-0.25, 1.47, 44.33], [-1.18, 4.07, 44.33], [-3.61, 4.96, 42.94], [-2.66, 2.36, 42.94], [-1.92, 4.2, 42.57], [-4.36, 1.59, 42.57], [-1.0, 0.42, 41.76], [-0.43, 3.02, 41.76], [-4.35, 4.54, 41.01], [-1.92, 1.94, 41.01], [-2.67, 3.71, 40.61], [-3.61, 1.11, 40.61], [-1.19, 1.94, 39.18], [-0.24, 4.54, 39.18], [-4.35, 1.11, 38.79], [-1.93, 3.71, 38.78], [-3.43, 2.63, 38.04], [-2.85, 0.03, 38.04], [-1.93, 1.55, 37.29], [-4.35, 4.15, 37.29], [-0.24, 0.72, 36.89], [-1.19, 3.32, 36.89], [-3.61, 4.15, 35.46], [-2.67, 1.55, 35.46], [-1.93, 3.32, 35.06], [-4.35, 0.72, 35.06], [-0.99, 4.78, 34.28], [-0.46, 2.18, 34.28], [-4.35, 3.64, 33.5], [-1.92, 1.02, 33.46], [-2.67, 2.86, 33.11], [-3.62, 0.27, 33.09], [-1.18, 1.16, 31.69], [-0.24, 3.74, 31.75], [-4.38, 0.45, 31.29], [-1.95, 2.97, 31.33], [-3.38, 1.85, 30.42], [-2.85, 4.43, 30.46], [-1.85, 0.64, 29.63], [-4.47, 3.35, 29.94], [-0.14, 5.07, 29.49], [-1.12, 2.5, 29.45]], "relaxed_positions_A": [[-4.86, 5.03, 7.46], [-4.85, 3.22, 7.13], [-3.23, 2.61, 7.93], [-3.24, 0.64, 8.06], [-3.23, 5.19, 9.96], [-3.23, 3.23, 9.89], [-4.85, 2.62, 10.81], [-4.85, 0.64, 10.84], [-4.85, 0.0, 12.69], [-4.85, 3.23, 12.69], [-3.23, 2.6, 13.63], [-3.23, 0.63, 13.63], [-3.23, 0.0, 15.49], [-3.23, 3.23, 15.49], [-4.85, 2.6, 16.43], [-4.85, 0.63, 16.43], [-4.85, 0.0, 18.29], [-4.85, 3.23, 18.29], [-3.23, 2.6, 19.22], [-3.23, 0.63, 19.22], [-3.23, 0.0, 21.09], [-3.23, 3.23, 21.09], [-4.85, 2.6, 22.02], [-4.85, 0.63, 22.02], [-4.82, 0.04, 23.9], [-4.81, 3.26, 23.88], [-6.47, 2.59, 24.63], [-6.54, 0.65, 24.63], [-3.24, 0.03, 26.6], [-3.29, 3.27, 26.74], [-5.01, 2.59, 27.4], [-4.88, 0.81, 26.96], [-1.62, 5.03, 7.46], [-1.62, 3.22, 7.13], [-0.0, 2.61, 7.93], [-0.01, 0.64, 8.06], [-0.0, 5.19, 9.96], [-0.0, 3.23, 9.89], [-1.62, 2.62, 10.81], [-1.62, 0.64, 10.84], [-1.62, 0.0, 12.69], [-1.62, 3.23, 12.69], [0.0, 2.6, 13.63], [0.0, 0.63, 13.63], [0.0, 0.0, 15.49], [0.0, 3.23, 15.49], [-1.62, 2.6, 16.43], [-1.62, 0.63, 16.43], [-1.62, 0.0, 18.29], [-1.62, 3.23, 18.29], [0.0, 2.6, 19.22], [0.0, 0.63, 19.22], [0.0, 0.0, 21.09], [0.0, 3.23, 21.09], [-1.62, 2.6, 22.02], [-1.62, 0.63, 22.02], [-1.5, 0.01, 23.92], [-1.58, 3.23, 23.93], [-3.23, 2.59, 24.83], [-3.14, 0.65, 24.71], [-9.66, 0.04, 27.16], [-9.64, 3.26, 26.85], [-1.68, 2.63, 27.55], [-1.79, 0.65, 27.7], [-8.09, 5.03, 7.46], [-8.08, 3.22, 7.13], [-6.47, 2.61, 7.93], [-6.47, 0.64, 8.06], [-6.47, 5.19, 9.96], [-6.47, 3.23, 9.89], [-8.08, 2.62, 10.81], [-8.08, 0.64, 10.84], [-8.08, 0.0, 12.69], [-8.08, 3.23, 12.69], [-6.46, 2.6, 13.63], [-6.46, 0.63, 13.63], [-6.46, 0.0, 15.49], [-6.46, 3.23, 15.49], [-8.08, 2.6, 16.43], [-8.08, 0.63, 16.43], [-8.08, 0.0, 18.29], [-8.08, 3.23, 18.29], [-6.46, 2.6, 19.22], [-6.46, 0.63, 19.22], [-6.46, 0.0, 21.09], [-6.46, 3.23, 21.09], [-8.08, 2.6, 22.02], [-8.08, 0.63, 22.02], [-8.21, 0.0, 23.9], [-8.17, 3.23, 23.88], [-0.01, 2.59, 24.91], [-9.67, 0.62, 25.1], [-6.5, 5.22, 26.5], [-6.56, 3.3, 26.46], [-7.98, 2.45, 27.34], [-7.81, 0.64, 27.85], [-6.05, 2.71, 46.49], [-5.02, 0.11, 46.49], [-9.32, 1.85, 46.06], [-6.6, 4.45, 46.07], [-8.24, 3.3, 45.44], [-7.68, 0.7, 45.44], [-6.78, 2.16, 44.61], [-9.14, 4.76, 44.61], [-5.07, 1.41, 44.19], [-6.0, 4.01, 44.19], [-8.44, 4.9, 42.81], [-7.49, 2.3, 42.81], [-6.74, 4.13, 42.44], [-9.18, 1.53, 42.43], [-5.82, 0.36, 41.62], [-5.25, 2.96, 41.62], [-9.17, 4.48, 40.87], [-6.75, 1.88, 40.87], [-7.49, 3.65, 40.47], [-8.43, 1.05, 40.47], [-6.01, 1.88, 39.05], [-5.06, 4.48, 39.05], [-9.17, 1.05, 38.65], [-6.75, 3.65, 38.65], [-8.25, 2.57, 37.9], [-7.67, -0.03, 37.9], [-6.75, 1.49, 37.15], [-9.17, 4.09, 37.15], [-5.06, 0.66, 36.75], [-6.01, 3.26, 36.75], [-8.43, 4.09, 35.33], [-7.49, 1.49, 35.33], [-6.75, 3.26, 34.93], [-9.17, 0.66, 34.93], [-5.83, 4.79, 34.21], [-5.25, 2.18, 34.2], [-9.16, 3.7, 33.5], [-6.75, 1.11, 33.46], [-7.47, 2.89, 33.04], [-8.45, 0.3, 33.08], [-6.05, 1.11, 31.62], [-5.07, 3.7, 31.71], [-9.18, 0.31, 31.26], [-6.75, 2.88, 31.21], [-8.27, 1.82, 30.5], [-7.69, 4.41, 30.52], [-6.79, 0.72, 29.69], [-9.25, 3.37, 29.95], [-5.12, 5.06, 29.47], [-6.02, 2.5, 29.29], [-1.2, 2.71, 46.49], [-0.17, 0.11, 46.49], [-4.47, 1.85, 46.06], [-1.75, 4.45, 46.07], [-3.39, 3.3, 45.44], [-2.83, 0.7, 45.44], [-1.94, 2.16, 44.61], [-4.29, 4.76, 44.61], [-0.22, 1.41, 44.19], [-1.15, 4.01, 44.19], [-3.59, 4.9, 42.81], [-2.64, 2.3, 42.81], [-1.89, 4.13, 42.44], [-4.33, 1.53, 42.43], [-0.98, 0.36, 41.62], [-0.4, 2.96, 41.62], [-4.33, 4.48, 40.87], [-1.9, 1.88, 40.87], [-2.64, 3.65, 40.47], [-3.58, 1.05, 40.47], [-1.16, 1.88, 39.05], [-0.22, 4.48, 39.05], [-4.32, 1.05, 38.65], [-1.9, 3.65, 38.65], [-3.4, 2.57, 37.9], [-2.83, -0.03, 37.9], [-1.9, 1.49, 37.15], [-4.32, 4.09, 37.15], [-0.22, 0.66, 36.75], [-1.16, 3.26, 36.75], [-3.58, 4.09, 35.33], [-2.64, 1.49, 35.33], [-1.9, 3.26, 34.93], [-4.33, 0.66, 34.93], [-0.98, 4.78, 34.21], [-0.4, 2.18, 34.2], [-4.32, 3.71, 33.5], [-1.91, 1.1, 33.47], [-2.64, 2.89, 33.07], [-3.61, 0.3, 33.07], [-1.21, 1.1, 31.65], [-0.23, 3.71, 31.71], [-4.35, 0.31, 31.21], [-1.94, 2.88, 31.24], [-3.41, 1.8, 30.43], [-2.84, 4.41, 30.47], [-1.85, 0.71, 29.71], [-4.43, 3.37, 29.94], [-0.18, 5.08, 29.48], [-1.17, 2.53, 29.45]], "largest_force_eV_per_A": 0.078}, "notes_on_the_results": {"warnings": ["Alone, the slab of Cr₂O₃ has states deep in its gap, as a face that isn't fully reconstructed does. Its bare levels, the dipole and the work may therefore be far from a real surface's, and so may the line-up where the crystals hardly bond."]}, "run_times": ["structure search with the learned potential PET-MAD and D3 (196 atoms): 276 s on 16 vCPUs (Intel Xeon).", "r²SCAN+rVV10 potentials and edges of a bulk crystal in our DFT code, 2 runs (4 to 10 atoms): 4 to 21 s each on 16 vCPUs (AMD EPYC).", "HSE06 band edges of a bulk crystal in our DFT code, 2 runs (4 to 10 atoms): 13 to 43 s each on 16 vCPUs (Intel Xeon).", "r²SCAN+rVV10 relaxation of a slab in our DFT code, 3 runs (96 to 196 atoms): 45 to 1,967 s each on 16 vCPUs (AMD EPYC, Intel Xeon).", "r²SCAN+rVV10 single point of a slab in our DFT code, 3 runs (96 to 196 atoms): 25 to 474 s each on 16 vCPUs (AMD EPYC)."]}